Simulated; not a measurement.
{"formula": "SrPtP2O7", "space_group": "Imma", "property": "elastic stiffness", "method": {"name": "r²SCAN, from the stresses under strains of about 1% with the atoms relaxed, at 0 K", "program": "dft", "known_error": "In our tests of r²SCAN on semiconductors and insulators without moments, the bulk modulus was typically 6% from the measured one (167 crystals), and the shear modulus 4%, mostly too high (57)."}, "notes": ["The constants are the independent ones, in Voigt's notation, with x along a and y in the plane of a and b.", "The first three moduli are a polycrystal's, as Hill's means of Reuss's and Voigt's bounds, and they give the sound speeds and the Debye temperature. The hydrostatic bulk modulus is a single crystal's, in the limit of zero pressure. The minimum conductivity is Cahill's estimate of what vibrations alone would carry in the same solid fully disordered, at high temperature, and isn't the crystal's.", "An elastically stable crystal can still have unstable vibrations.", "The values leave out spin–orbit coupling."], "caution": "The crystal's structure or ground state is in some doubt; see the notes after the results.", "structure": {"cell": {"a": 6.052, "b": 13.404, "c": 7.44}, "sites": [["Sr", "4a", 0, 0, 0], ["Pt", "4c", 0.25, 0.25, 0.25], ["P", "8h", 0, 0.1429, 0.5522], ["O", "4e", 0, 0.25, 0.6505], ["O", "8h", 0, 0.0629, 0.6898], ["O", "16j", 0.2128, 0.1402, 0.4369]], "relaxed_in": "r²SCAN", "starting_structure": "a guess, made by putting other elements into another crystal's structure, and relaxing or resizing it with learned potentials"}, "values": {"bulk_modulus_GPa": 72.1, "shear_modulus_GPa": 32.8, "young_modulus_GPa": 85.3, "poisson_ratio": 0.3, "elastically_stable": true, "elastic_constants_GPa": {"C11": 79.6, "C12": 50.7, "C13": 41.8, "C22": 126, "C23": 60.3, "C33": 178, "C44": 47.8, "C55": 28.7, "C66": 21.6}, "density_g_per_cm3": 5.03, "hydrostatic_bulk_modulus_GPa": 67.6, "bulk_modulus_bounds_GPa": [67.6, 76.6], "shear_modulus_bounds_GPa": [30.5, 35.0], "universal_anisotropy_index": 0.88, "bulk_over_shear_modulus": 2.2, "young_moduli_along_x_y_z_GPa": [57.2, 86.8, 144], "linear_compressibilities_along_x_y_z_per_TPa": [9.39, 3.0, 2.4], "longitudinal_sound_speed_km_per_s": 4.8, "transverse_sound_speed_km_per_s": 2.55, "mean_sound_speed_km_per_s": 2.85, "debye_temperature_K": 355, "minimum_lattice_thermal_conductivity_W_per_m_K": 0.96}, "ground_state": {"method": "r²SCAN", "program": "dft", "energy_above_hull_meV_per_atom": 3, "magnetic_order": "none"}, "notes_on_the_results": {"notes": ["The remaining notes are on the crystal's structure and ground state.", "The crystal's relaxation began in space group Pnma with 44 atoms in the primitive cell, and ended within 0.03 Å of the higher symmetry of space group Imma.", "In our tests on compounds of Rh, Ir, Pd, Pt or Au with oxygen or a halogen, so narrow a gap in r²SCAN was typically 45 to 65% narrower than HSE06's, which may itself be too wide."]}, "run_times": {"this_property": ["r²SCAN relaxation in a fixed cell for the elastic constants, 7 runs (22 atoms, 160 k-points): from 16 s (1 step) to 40 s (5 steps) on 16 vCPUs, summing to 3.2 min.", "r²SCAN single point for the elastic constants (22 atoms, 160 k-points): 11 s on 16 vCPUs (Intel Xeon).", "Together these used 54 vCPU-minutes."]}}